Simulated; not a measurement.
{"material": "Fm-3m Al(111) on P6₃/mmc MoS₂(0001)", "family": "metals on semiconductors and insulators", "design": {"substrate": "MoS2", "film": "Al", "fit": 1}, "method": "One abrupt interface between two stoichiometric slabs in vacuum, at 0 K, with the film strained to the substrate. Indices are on the axes of each space group's standard setting. Each crystal was relaxed beforehand in r²SCAN+rVV10 in VASP. The learned potential PET-MAD ranked its faces and endings, and with D3 chose the arrangement, and but for magnetic metals and some other magnets set the film's thinning and inner displacements and each slab's far face, which DFT holds as they are. r²SCAN+rVV10 in our DFT code (PAW, 480 eV, dipole correction) relaxed up to 6 Å on each side of the interface, and the same atoms of each slab alone, for up to three pairs of endings. The values are those of the pair with the highest work of separation less the cost of its two cuts, which is the potential's less what the bare slabs gain in DFT. Band edges are those of the unstrained bulk crystals in HSE06, plus any spin–orbit shift from r²SCAN in VASP, lined up by the atoms' potentials in each slab's middle, and followed to the interface along any field there.", "check_against_measurements": {"summary": "The barriers were compared with published measurements on 249 pairs, whatever face was measured and with a pair's two barriers related by its measured gap, and were 0.45 eV off for electrons and 0.53 for holes (root mean square), with the largest misses on wide gaps. Their differences between two substrates under one metal beat predicting none, though for electrons only narrowly without the gaps of over 5 eV, but those between two metals on one substrate didn't: they were 0.44 eV off against 0.38, though 70% of those measured at 0.2 eV or more had the right sign. The works were compared with those of 62 pairs, mostly from liquid drops on ceramics or glass and then raised by 28% (the median by which the solid metals' calculated surface energies exceed their liquids' measured surface tensions), and were 0.76 J/m² too high on average, most of all on nitrides, SiC and diamond, and their differences were worse than predicting none (1.04 against 0.54 J/m²). The dipole is unchecked. Where two metals' barriers were calculated to differ by 0.65 eV or more, the measured difference was typically a third of that, so a ranking of metals is the calculation's, and may not hold in real contacts. The 25 electron barriers that were calculated at 0.6 eV or less, with 1.5 eV or more for holes, were 0.5 eV too low on average. About a fifth of the library was added after this comparison: most of its magnets, ordered alloys and semimetals, every crystal of over 24 atoms, and those with Pr, Nd or a noble gas. Eleven electron barriers with those metals, seven of them Cr's, were then 0.77 eV off, or 0.43 without Cr on BN, which was 2.2 eV too low. Three more were stopped unfinished.", "properties": {"electron barrier": {"bar": "missed, with an error in a change of substrate of 0.63 eV, against a bar of 0.40 and 1.31 for predicting no change", "least_change_taken_as_resolved": "0.65 eV"}, "hole barrier": {"bar": "missed, with an error in a change of substrate of 0.80 eV, against a bar of 0.40 and 1.71 for predicting no change", "least_change_taken_as_resolved": "0.8 eV"}}, "failed": {"a barrier's change between two metals on one substrate": "an error of 0.44 eV, against a bar of 0.40 and 0.38 for predicting no change", "work of separation": "an error in a change of 1.04 J/m², against a bar of 0.45 and 0.54 for predicting no change"}}, "known_limit": "Against measurements of liquid metals on crystals with a gap, this method's works of separation did worse than predicting no change. They are those of ideal, clean faces, and can be many times the measured ones, above all on diamond, SiC and nitrides.", "warnings": ["Nothing tests how far the two crystals would react in time, or whether this interface could be grown. Other faces, endings or oxygen contents can give very different values."], "substrate": {"formula": "MoS2", "space_group": "P6_3/mmc", "lattice_lengths_A": [3.175, 3.175, 12.402], "face": "(0001)", "cells_in_the_ending": 1, "outer_planes_before_relaxing": "S, Mo at 1.6 Å", "on_the_relaxed_bare_face": "each element's outermost atom lies at a depth of 0.0 Å for S and 1.6 Å for Mo", "hse06_gap_eV": 1.45, "r2scan_rvv10_gap_without_spin_orbit_coupling_eV": 1.01, "spin_orbit_coupling_included": true, "bare_ionisation_energy_eV": 5.73, "bare_electron_affinity_eV": 4.29}, "film": {"formula": "Al", "space_group": "Fm-3m", "lattice_lengths_A": [3.978, 3.978, 3.978], "face": "(111)", "cells_in_the_ending": 1, "outer_planes_before_relaxing": "Al, Al at 2.3 Å", "note": "The lattice lengths are the unstrained crystal's, and the bare levels the strained film's.", "bare_work_function_eV": 4.09}, "fit": "9 cells of Al(111) on 7 of MoS₂(0001), with [01-1] along [5-4-10], in 61.1 Å² and 138 atoms; the film is strained by −0.5% and −0.5% in the plane and +0.5% along its normal", "values": {"electron_barrier_eV": 0.47, "hole_barrier_eV": 0.97, "work_of_separation_J_per_m2": 0.48, "shortest_distance_across_A": 2.8, "interface_dipole_eV": -0.67}, "standard_errors": {}, "definitions": {"electron_barrier_eV": "The substrate's conduction edge less the Fermi level.", "hole_barrier_eV": "The Fermi level less the substrate's valence edge.", "work_of_separation_J_per_m2": "The energy to part the interface into two relaxed slabs, with the film still strained.", "shortest_distance_across_A": "The shortest distance between an atom of the substrate and one of the film.", "interface_dipole_eV": "How far joining raises the film's levels against the substrate's, from where a common vacuum level puts them."}, "search": ["the learned potential PET-MAD, with D3's dispersion, relaxed 32 placings, and has a work of separation of 0.64 J/m² for this one", "MoS₂ ends, before relaxing and in one cell of its face, in S, Mo at 1.6 Å"], "other_endings": [], "bonding": "shortest distance across 2.80 Å (Al–S, the film's atom first); contacts within 1.17 times their covalent radii and 0.7 Å of both atoms' shortest: none", "structure": {"cell_A": [[-1.587, 8.248, 0.0], [-6.35, -5.499, 0.0], [0.0, 0.0, 50.4]], "symbols": "S Mo S S Mo S S Mo S S Mo S S Mo S S Mo S S Mo S S Mo S S Mo S S Mo S S Mo S S Mo S S Mo S S Mo S S Mo S S Mo S S Mo S S Mo S S Mo S S Mo S S Mo S S Mo S S Mo S S Mo S S Mo S S Mo S S Mo S S Mo S Al Al Al Al Al Al Al Al Al Al Al Al Al Al Al Al Al Al Al Al Al Al Al Al Al Al Al Al Al Al Al Al Al Al Al Al Al Al Al Al Al Al Al Al Al Al Al Al Al Al Al Al Al Al", "substrate_atoms": 84, "positions_from_the_learned_potential_A": [[-3.18, -1.83, 7.23], [-4.76, -0.92, 8.79], [-3.18, -1.83, 10.34], [-4.76, -0.92, 13.39], [-3.17, -1.83, 14.95], [-4.76, -0.92, 16.5], [-3.17, -1.83, 19.59], [-4.76, -0.92, 21.15], [-3.17, -1.83, 22.7], [-4.76, -0.91, 25.68], [-3.17, -1.83, 27.24], [-4.75, -0.92, 28.8], [-4.76, 0.92, 7.23], [-6.35, 1.83, 8.79], [-4.76, 0.92, 10.34], [-6.35, 1.83, 13.39], [-4.76, 0.92, 14.95], [-6.35, 1.83, 16.5], [-4.76, 0.92, 19.59], [-6.35, 1.83, 21.15], [-4.76, 0.92, 22.7], [-6.34, 1.84, 25.68], [-4.76, 0.92, 27.25], [-6.34, 1.84, 28.8], [-1.59, 0.92, 7.23], [-3.18, 1.83, 8.79], [-1.59, 0.92, 10.34], [-3.17, 1.83, 13.39], [-1.59, 0.92, 14.95], [-3.17, 1.83, 16.5], [-1.59, 0.92, 19.59], [-3.17, 1.83, 21.15], [-1.59, 0.92, 22.7], [-3.17, 1.85, 25.68], [-1.59, 0.93, 27.25], [-3.18, 1.86, 28.81], [-3.18, 3.67, 7.23], [-4.76, 4.58, 8.79], [-3.18, 3.67, 10.34], [-4.76, 4.58, 13.39], [-3.17, 3.67, 14.95], [-4.76, 4.58, 16.5], [-3.17, 3.67, 19.59], [-4.76, 4.58, 21.15], [-3.17, 3.67, 22.7], [-4.75, 4.59, 25.68], [-3.17, 3.68, 27.25], [-4.75, 4.6, 28.8], [-6.35, 3.67, 7.23], [-6.35, -3.67, 8.79], [-6.35, 3.67, 10.34], [-6.35, -3.67, 13.39], [-6.35, 3.67, 14.95], [-6.35, -3.67, 16.5], [-6.35, 3.67, 19.59], [-6.35, -3.67, 21.15], [-6.35, 3.67, 22.7], [-6.35, -3.66, 25.68], [-6.34, 3.67, 27.25], [-6.36, -3.67, 28.81], [-6.35, -1.83, 7.23], [-1.59, 4.58, 8.79], [-6.35, -1.83, 10.34], [-1.59, 4.58, 13.39], [-6.35, -1.83, 14.95], [-1.59, 4.58, 16.5], [-6.35, -1.83, 19.59], [-1.59, 4.58, 21.15], [-6.35, -1.83, 22.7], [-1.58, 4.59, 25.68], [-6.34, -1.83, 27.25], [-1.56, 4.6, 28.81], [-1.59, 6.42, 7.23], [-1.59, -0.92, 8.79], [-1.59, 6.42, 10.34], [-1.59, -0.92, 13.39], [-1.59, 6.42, 14.95], [-1.59, -0.92, 16.5], [-1.59, 6.42, 19.59], [-1.59, -0.92, 21.15], [-1.59, 6.42, 22.7], [-1.58, -0.9, 25.68], [-1.58, 6.43, 27.25], [-1.59, -0.9, 28.8], [-7.38, 3.16, 43.17], [-1.03, 0.11, 40.85], [-1.56, 7.14, 38.54], [-7.38, 3.17, 36.23], [-1.03, 0.12, 33.94], [-1.56, 7.16, 31.69], [-2.09, 1.33, 43.17], [-3.68, 1.03, 40.85], [-2.62, -0.19, 38.54], [-2.09, 1.34, 36.23], [-3.66, 1.04, 33.93], [-2.6, -0.21, 31.65], [-4.74, 2.25, 43.17], [-6.32, 1.95, 40.85], [-5.27, 0.73, 38.54], [-4.74, 2.25, 36.23], [-6.33, 1.94, 33.95], [-5.3, 0.72, 31.69], [-6.33, -2.33, 43.17], [-1.56, 2.86, 40.85], [-0.5, 1.64, 38.54], [-6.33, -2.33, 36.23], [-1.56, 2.86, 33.87], [-0.45, 1.66, 31.43], [-2.62, 4.08, 43.17], [-4.21, 3.78, 40.85], [-3.15, 2.56, 38.54], [-2.62, 4.09, 36.23], [-4.21, 3.77, 33.94], [-3.15, 2.48, 31.47], [-5.27, 5.0, 43.17], [-5.26, -3.55, 40.85], [-5.8, 3.48, 38.54], [-5.27, 5.0, 36.23], [-5.29, -3.54, 33.92], [-5.77, 3.47, 31.69], [-6.85, 0.42, 43.17], [-2.09, 5.61, 40.85], [-1.03, 4.39, 38.54], [-6.85, 0.42, 36.23], [-2.09, 5.59, 33.93], [-1.1, 4.41, 31.43], [-3.15, 6.83, 43.17], [-3.15, -1.72, 40.85], [-3.68, 5.31, 38.54], [-3.15, 6.84, 36.23], [-3.16, -1.72, 33.96], [-3.7, 5.28, 31.66], [-4.21, -0.5, 43.17], [-5.79, -0.8, 40.85], [-4.74, -2.02, 38.54], [-4.21, -0.5, 36.23], [-5.81, -0.81, 33.93], [-4.75, -1.99, 31.61]], "relaxed_positions_A": [[-3.18, -1.83, 7.23], [-4.76, -0.92, 8.79], [-3.18, -1.83, 10.34], [-4.76, -0.92, 13.39], [-3.17, -1.83, 14.95], [-4.76, -0.92, 16.5], [-3.17, -1.83, 19.59], [-4.76, -0.92, 21.15], [-3.17, -1.83, 22.7], [-4.76, -0.91, 25.7], [-3.17, -1.83, 27.25], [-4.76, -0.93, 28.82], [-4.76, 0.92, 7.23], [-6.35, 1.83, 8.79], [-4.76, 0.92, 10.34], [-6.35, 1.83, 13.39], [-4.76, 0.92, 14.95], [-6.35, 1.83, 16.5], [-4.76, 0.92, 19.59], [-6.35, 1.83, 21.15], [-4.76, 0.92, 22.7], [-6.34, 1.84, 25.7], [-4.76, 0.92, 27.26], [-6.34, 1.84, 28.82], [-1.59, 0.92, 7.23], [-3.18, 1.83, 8.79], [-1.59, 0.92, 10.34], [-3.17, 1.83, 13.39], [-1.59, 0.92, 14.95], [-3.17, 1.83, 16.5], [-1.59, 0.92, 19.59], [-3.17, 1.83, 21.15], [-1.59, 0.92, 22.7], [-3.18, 1.84, 25.7], [-1.59, 0.92, 27.26], [-3.18, 1.85, 28.83], [-3.18, 3.67, 7.23], [-4.76, 4.58, 8.79], [-3.18, 3.67, 10.34], [-4.76, 4.58, 13.39], [-3.17, 3.67, 14.95], [-4.76, 4.58, 16.5], [-3.17, 3.67, 19.59], [-4.76, 4.58, 21.15], [-3.17, 3.67, 22.7], [-4.76, 4.58, 25.7], [-3.17, 3.68, 27.26], [-4.75, 4.59, 28.82], [-6.35, 3.67, 7.23], [-6.35, -3.67, 8.79], [-6.35, 3.67, 10.34], [-6.35, -3.67, 13.39], [-6.35, 3.67, 14.95], [-6.35, -3.67, 16.5], [-6.35, 3.67, 19.59], [-6.35, -3.67, 21.15], [-6.35, 3.67, 22.7], [-6.35, -3.67, 25.71], [-6.34, 3.67, 27.26], [-6.36, -3.67, 28.83], [-6.35, -1.83, 7.23], [-1.59, 4.58, 8.79], [-6.35, -1.83, 10.34], [-1.59, 4.58, 13.39], [-6.35, -1.83, 14.95], [-1.59, 4.58, 16.5], [-6.35, -1.83, 19.59], [-1.59, 4.58, 21.15], [-6.35, -1.83, 22.7], [-1.58, 4.59, 25.71], [-6.34, -1.83, 27.26], [-1.57, 4.59, 28.83], [-1.59, 6.42, 7.23], [-1.59, -0.92, 8.79], [-1.59, 6.42, 10.34], [-1.59, -0.92, 13.39], [-1.59, 6.42, 14.95], [-1.59, -0.92, 16.5], [-1.59, 6.42, 19.59], [-1.59, -0.92, 21.15], [-1.59, 6.42, 22.7], [-1.58, -0.91, 25.7], [-1.58, 6.42, 27.26], [-1.59, -0.91, 28.82], [-7.37, 3.23, 43.33], [-1.01, 0.18, 41.0], [-1.55, 7.21, 38.7], [-7.37, 3.23, 36.39], [-1.02, 0.13, 34.08], [-1.57, 7.12, 31.77], [-2.07, 1.4, 43.33], [-3.66, 1.1, 41.0], [-2.6, -0.13, 38.7], [-2.07, 1.4, 36.39], [-3.67, 1.06, 34.08], [-2.61, -0.23, 31.76], [-4.72, 2.31, 43.33], [-6.3, 2.01, 41.0], [-5.25, 0.79, 38.7], [-4.72, 2.32, 36.39], [-6.32, 1.95, 34.09], [-5.29, 0.7, 31.78], [-6.31, -2.27, 43.33], [-1.54, 2.93, 41.0], [-0.49, 1.71, 38.7], [-6.31, -2.26, 36.39], [-1.56, 2.88, 34.03], [-0.48, 1.62, 31.58], [-2.6, 4.15, 43.33], [-4.19, 3.84, 41.0], [-3.13, 2.62, 38.7], [-2.6, 4.15, 36.39], [-4.21, 3.79, 34.09], [-3.16, 2.49, 31.61], [-5.25, 5.06, 43.33], [-5.25, -3.49, 41.0], [-5.78, 3.54, 38.7], [-5.25, 5.07, 36.39], [-5.28, -3.54, 34.08], [-5.8, 3.44, 31.78], [-6.84, 0.48, 43.33], [-2.07, 5.68, 41.0], [-1.02, 4.46, 38.7], [-6.84, 0.48, 36.39], [-2.08, 5.61, 34.09], [-1.08, 4.38, 31.58], [-3.13, 6.9, 43.33], [-3.13, -1.65, 41.0], [-3.66, 5.37, 38.7], [-3.13, 6.9, 36.39], [-3.15, -1.71, 34.11], [-3.71, 5.26, 31.75], [-4.19, -0.44, 43.33], [-5.78, -0.74, 41.0], [-4.72, -1.96, 38.7], [-4.19, -0.43, 36.39], [-5.8, -0.8, 34.08], [-4.76, -2.03, 31.74]], "largest_force_eV_per_A": 0.023}, "run_times": ["structure search with the learned potential PET-MAD and D3 (138 atoms): 159 s on 16 vCPUs (AMD EPYC).", "r²SCAN+rVV10 potentials and edges of a bulk crystal in our DFT code (6 atoms): 5 s on 16 vCPUs (Intel Xeon).", "HSE06 band edges of a bulk crystal in our DFT code (6 atoms): 6 s on 16 vCPUs (AMD EPYC).", "r²SCAN+rVV10 relaxation of a slab in our DFT code, 3 runs (54 to 138 atoms): 19 to 100 s each on 16 vCPUs (AMD EPYC).", "r²SCAN+rVV10 single point of a slab in our DFT code (138 atoms): 218 s on 60 vCPUs (AMD EPYC).", "r²SCAN+rVV10 single point of a slab in our DFT code, 2 runs (54 to 84 atoms): 33 to 117 s each on 16 vCPUs (AMD EPYC)."]}